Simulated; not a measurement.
{"series": "Adsorption of compounds of Al on α-cristobalite SiO₂(101) with 4.9 Cl per nm²", "what_changes": "the ligands", "about": "These values are gathered from the members' own records, and the series may have further members that aren't given here. A pair of members is compared in the methods that have both. The methods disagree on it if two put it in opposite orders, each by more than any stated margin, and it's otherwise too close to tell if one is within that margin. Signs are counted likewise. A percentage is null where the mean size is within the margin. Agreement between methods doesn't show that they're right.", "quantities": [{"quantity": "adsorption energy, in eV", "methods_and_checks": ["Plane-wave PAW DFT, with one adsorbate in a periodic slab's cell. A learned potential proposed the poses, r²SCAN+rVV10 relaxed the best, and the other functionals took its lowest structure, which they relaxed again on metals and left as it was elsewhere, so another form may be lower in them. Each value is for the lowest structure found in which the adsorbate stays whole, counted from the clean slab and the free adsorbate, and is negative for binding. A member that reacted in every start, or in effect in its lowest structure, is missing. Reactions weren't searched for and no barrier was calculated, so a member with no remark on a lower product may be only metastable too. Members can also differ in their cell, as each one's coverage shows, and unlike surfaces in their slab's thickness and in how fully they're ended."], "members": [{"member": "AlCl3", "note": "0.6 per nm²; Al bonded to the surface's Cl at 2.47 Å; counted from the monomer, though its vapour can be largely dimers; its class is unchecked against measurements", "r²SCAN+rVV10": -0.61, "rev-vdW-DF2": -0.5, "RPBE-D3": -0.44, "HSE06-D3": -0.69, "ωB97M-V": -0.64}, {"member": "AlMe2Cl", "note": "0.6 per nm²; Al bonded to the surface's Cl at 2.63 Å; counted from the monomer, though its vapour can be largely dimers; the search also met a lower product of a reaction, at -1.35 eV in r²SCAN+rVV10; its class is unchecked against measurements", "r²SCAN+rVV10": -0.49, "rev-vdW-DF2": -0.4, "RPBE-D3": -0.34, "HSE06-D3": -0.56, "ωB97M-V": -0.54}, {"member": "AlMe3", "note": "0.6 per nm²; Al partly bonded to the surface's Cl at 2.81 Å; counted from the monomer, though its vapour can be largely dimers; the search also met a lower product of a reaction, at -1.48 eV in r²SCAN+rVV10; its class is unchecked against measurements", "r²SCAN+rVV10": -0.41, "rev-vdW-DF2": -0.34, "RPBE-D3": -0.31, "HSE06-D3": -0.47, "ωB97M-V": -0.46}], "agreement": {"margin": 0.05, "all methods": {"on_each_member's_sign": {"agree": 3, "disagree": 0}, "on_each_pair's_order": {"agree": 2, "disagree": 0, "too_close_to_tell": 1}}, "rev-vdW-DF2 against r²SCAN+rVV10": {"on_each_member's_sign": {"agree": 3, "disagree": 0}, "on_each_pair's_order": {"agree": 3, "disagree": 0}, "mean_difference": 0.09, "mean_absolute_difference_as_percent_of_the_mean_size": 17.9, "mean_absolute_difference_in_changes_between_members_as_percent_of_their_mean_size": 20.0}, "RPBE-D3 against r²SCAN+rVV10": {"on_each_member's_sign": {"agree": 3, "disagree": 0}, "on_each_pair's_order": {"agree": 2, "disagree": 0, "too_close_to_tell": 1}, "mean_difference": 0.14, "mean_absolute_difference_as_percent_of_the_mean_size": 27.8, "mean_absolute_difference_in_changes_between_members_as_percent_of_their_mean_size": 35.0}, "HSE06-D3 against r²SCAN+rVV10": {"on_each_member's_sign": {"agree": 3, "disagree": 0}, "on_each_pair's_order": {"agree": 3, "disagree": 0}, "mean_difference": -0.07, "mean_absolute_difference_as_percent_of_the_mean_size": 13.9, "mean_absolute_difference_in_changes_between_members_as_percent_of_their_mean_size": 10.0}, "ωB97M-V against r²SCAN+rVV10": {"on_each_member's_sign": {"agree": 3, "disagree": 0}, "on_each_pair's_order": {"agree": 3, "disagree": 0}, "mean_difference": -0.0433, "mean_absolute_difference_as_percent_of_the_mean_size": 8.6, "mean_absolute_difference_in_changes_between_members_as_percent_of_their_mean_size": 10.0}}}]}